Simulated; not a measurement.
{"material": "amorphous Si₇₂Al₁₇Y₁₁ oxide", "family": "silicate, aluminate and oxynitride glasses", "design": {"Al": 17, "Mg": 0, "Sr": 0, "La": 0, "Y": 11, "Sc": 0, "Ta": 0, "Ti": 0, "nitrogen": 0}, "nominal_atomic_percent": {"Si": 25.18, "Al": 5.94, "Y": 3.85, "O": 65.03}, "method": "One small cell of this glass, which a learned potential quenched from the melt. r²SCAN in the DFT code relaxed the atoms without spin, in a cell whose volume the potential had set, and HSE06 was run on the result. A gap lies between a cell's highest filled and lowest empty levels at Γ, so tail and defect states count. The formation energy is from the elements' crystals and O₂ and N₂ molecules, with no correction. The quench is many orders of magnitude faster than any real melt's, and the glass has no hydrogen or pores, so a deposited film may be denser or lighter. This composition may crystallise or unmix when it is really melted.", "check_against_measurements": "None of these values has been checked against measurements.", "atoms_in_the_cell": {"Al": 4, "O": 52, "Si": 20, "Y": 4}, "shows_crystalline_order": false, "formation_energy_ev_per_atom": -3.024, "r2scan_gap_ev": 3.984, "hse06_gap_ev": 5.054, "relaxation": {"converged": true, "steps": 7, "energy_change_ev": -0.104, "largest_force_left_ev_per_angstrom": 0.068}, "structure_from_the_learned_potential": {"cubic_cell_side_angstrom": 10.539, "positions_angstrom": {"Al": [[1.171, 9.533, 10.183], [2.404, 6.693, 2.767], [3.611, 1.084, 4.022], [7.738, 5.584, 5.489]], "O": [[5.004, 8.181, 6.129], [2.215, 4.995, 2.5], [6.799, 4.66, 6.687], [0.457, 8.17, 5.394], [6.886, 2.016, 5.241], [4.94, 5.317, 8.675], [8.953, 4.22, 4.907], [6.514, 8.567, 8.229], [4.365, 5.637, 6.094], [9.733, 1.634, 4.934], [9.674, 1.605, 10.358], [10.288, 9.838, 3.611], [3.191, 1.711, 5.598], [2.457, 3.701, 7.319], [0.881, 5.188, 8.781], [2.964, 10.288, 3.193], [9.427, 6.306, 10.074], [2.954, 9.812, 9.771], [4.86, 3.156, 7.042], [7.17, 5.664, 3.796], [1.006, 5.65, 6.172], [0.898, 0.091, 0.987], [5.915, 2.587, 2.185], [0.951, 3.33, 4.111], [7.485, 7.202, 6.163], [8.965, 7.554, 3.908], [1.33, 7.662, 10.038], [0.06, 7.409, 7.841], [8.66, 1.106, 7.996], [0.88, 7.499, 2.867], [10.533, 3.389, 6.738], [6.877, 9.944, 6.006], [10.384, 9.909, 9.145], [5.405, 0.275, 9.013], [7.847, 0.208, 3.685], [3.346, 2.636, 2.733], [3.429, 7.404, 1.506], [5.241, 0.355, 4.062], [9.548, 1.567, 2.383], [4.601, 4.058, 0.475], [2.623, 7.531, 6.817], [1.061, 2.756, 1.468], [8.007, 7.036, 1.588], [3.24, 1.462, 8.321], [8.613, 4.465, 1.429], [6.487, 3.233, 9.239], [5.48, 8.823, 0.117], [4.039, 1.468, 0.416], [6.375, 8.181, 3.34], [7.831, 10.153, 9.98], [6.804, 5.603, 10.414], [3.407, 7.221, 4.191]], "Si": [[3.38, 2.418, 7.011], [1.818, 3.481, 2.717], [9.16, 0.4, 9.332], [7.572, 7.158, 3.142], [5.221, 4.766, 7.131], [1.066, 4.478, 7.313], [6.388, 9.565, 9.526], [9.4, 0.607, 3.7], [0.094, 1.47, 1.12], [3.837, 7.148, 5.745], [1.017, 7.24, 6.547], [4.526, 2.686, 1.412], [5.768, 4.474, 9.903], [0.25, 6.65, 9.275], [10.217, 3.182, 5.147], [3.89, 0.632, 9.552], [8.276, 5.788, 0.596], [10.437, 8.241, 3.87], [6.556, 8.438, 6.59], [6.672, 0.481, 4.777]], "Y": [[4.522, 8.973, 2.676], [3.759, 7.605, 10.022], [7.682, 3.433, 3.022], [7.149, 2.367, 7.39]]}}, "structure_relaxed_by_dft": {"cubic_cell_side_angstrom": 10.539, "positions_angstrom": {"Al": [[1.176, 9.549, 10.207], [2.404, 6.724, 2.766], [3.625, 1.059, 4.038], [7.736, 5.544, 5.48]], "O": [[5.013, 8.17, 6.139], [2.199, 5.022, 2.498], [6.794, 4.622, 6.688], [0.493, 8.156, 5.369], [6.868, 1.969, 5.311], [4.934, 5.297, 8.666], [8.969, 4.219, 4.909], [6.543, 8.554, 8.222], [4.367, 5.637, 6.093], [9.725, 1.644, 4.938], [9.65, 1.6, 10.367], [10.323, 9.859, 3.621], [3.172, 1.72, 5.598], [2.451, 3.717, 7.346], [0.852, 5.204, 8.784], [2.989, 10.309, 3.149], [9.412, 6.352, 10.067], [2.965, 9.816, 9.778], [4.836, 3.15, 7.046], [7.209, 5.645, 3.776], [0.982, 5.65, 6.185], [0.934, 0.136, 0.985], [5.9, 2.58, 2.172], [0.945, 3.337, 4.093], [7.493, 7.153, 6.165], [8.981, 7.574, 3.891], [1.328, 7.669, 10.043], [0.055, 7.431, 7.832], [8.638, 1.056, 8.008], [0.88, 7.533, 2.831], [0.017, 3.369, 6.743], [6.916, 9.897, 5.993], [10.37, 9.889, 9.193], [5.42, 0.263, 8.998], [7.857, 0.227, 3.681], [3.333, 2.657, 2.706], [3.438, 7.427, 1.499], [5.253, 0.318, 4.082], [9.573, 1.575, 2.396], [4.588, 4.085, 0.49], [2.618, 7.519, 6.813], [1.043, 2.798, 1.441], [7.973, 7.055, 1.582], [3.242, 1.453, 8.316], [8.583, 4.479, 1.377], [6.461, 3.193, 9.311], [5.478, 8.808, 0.102], [4.062, 1.482, 0.396], [6.382, 8.161, 3.405], [7.822, 10.125, 10.008], [6.784, 5.62, 10.384], [3.403, 7.244, 4.194]], "Si": [[3.359, 2.423, 7.016], [1.811, 3.503, 2.694], [9.146, 0.384, 9.355], [7.582, 7.167, 3.151], [5.222, 4.75, 7.121], [1.053, 4.484, 7.325], [6.4, 9.547, 9.515], [9.416, 0.614, 3.709], [0.093, 1.493, 1.112], [3.838, 7.15, 5.744], [1.013, 7.246, 6.544], [4.512, 2.704, 1.406], [5.753, 4.466, 9.906], [0.235, 6.679, 9.267], [10.224, 3.18, 5.152], [3.911, 0.632, 9.545], [8.248, 5.826, 0.575], [10.449, 8.257, 3.857], [6.574, 8.408, 6.579], [6.693, 0.458, 4.794]], "Y": [[4.571, 9.017, 2.653], [3.765, 7.61, 10.021], [7.703, 3.436, 2.957], [7.071, 2.27, 7.468]]}}, "run_times": ["a learned potential's quench at 7 K/ps in LAMMPS, 4 melts to a run, 4 runs (398 to 403 atoms): 3,652 to 4,307 s each on 4 vCPUs (AMD EPYC).", "a learned potential's quench of 6 small cells in LAMMPS (80 atoms): 172 s on 4 vCPUs (AMD EPYC).", "r²SCAN relaxation, 6 runs (80 atoms): 24 to 71 s each on 16 vCPUs (Intel Xeon).", "r²SCAN single point, 6 runs (80 atoms): 7 to 17 s each on 16 vCPUs (Intel Xeon).", "HSE06 single point, 6 runs (80 atoms): 23 to 38 s each on 16 vCPUs (Intel Xeon)."]}